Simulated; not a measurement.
{"formula": "Sc7Ru2Se2", "space_group": "Imm2", "property": "orbital make-up of the electronic states", "method": {"name": "r²SCAN, with Löwdin's projections of the states", "program": "our DFT code", "known_error": "In our tests on 61 crystals, our DFT code and VASP agreed within 0.05 eV on a centre and 1 point on a share nine times in ten, but another choice of orbitals often changes a share by 10 to 60% of itself, and typically moves a centre by 0.1 eV, or by 0.3 for an early metal's d and 0.7 for a metal's p."}, "notes": ["Our DFT code projects the states on free atoms' orbitals, made orthogonal by Löwdin's method, and our own script averages over energy, so counts and shares are approximate.", "A shell's centre is the mean energy of the middle 80% of its filled states, over all its element's atoms, and its marks are the means around their 10% and 90% points. Its count includes its share of the bonds, so a formally empty shell has one too.", "Energies are from the Fermi level, and states are counted down to −12 eV, or −17 for Sc 3d and Se 4p. A shell may have gaps between its marks, so its centre is a mean and needn't be a level. Weight in a distant band can pull a mark far out, and the centre too.", "Densities of states are of both spins, and are converged to about 5%, except beside narrow peaks and in dips. Those at the Fermi level are averaged over about 0.1 eV, so beside a steep edge they take in its tail.", "The rest of the states lies in shells that aren't named, such as most elements' outer s, or in no orbital, as between the atoms. Most metals' empty p shells aren't projected on, so their neighbours' counts and shares take in part of that weight.", "The d shell of Sc is wide enough to take in part of the neighbours' states, so its weight in the filled states and at the Fermi level can be too high.", "These states are calculated without spin–orbit coupling, which would split Se 4p."], "caution": "The crystal's structure or ground state is in some doubt; see the notes after the results.", "values": {"filled_shells": {"Sc 3d": {"electrons_per_atom": 1.8, "centre_eV": -1.73, "lower_mark_eV": -4.5, "upper_mark_eV": -0.2}, "Ru 4d": {"electrons_per_atom": 7.6, "centre_eV": -2.15, "lower_mark_eV": -2.8, "upper_mark_eV": -1.4}, "Se 4p": {"electrons_per_atom": 4.8, "centre_eV": -4.69, "lower_mark_eV": -5.8, "upper_mark_eV": -2.8}}, "states_at_the_fermi_level_per_eV_per_atom": 0.72, "mean_states_per_eV_per_atom_in_ranges_from_the_fermi_level": {"−1.5 to 0 eV": 0.59, "−0.3 to 0 eV": 0.88, "0 to 0.3 eV": 0.6, "0 to 1.5 eV": 0.87}, "shares_at_the_fermi_level_percent": {"Sc 3d": 70, "Ru 4d": 8, "Se 4p": 2, "the rest": 20}, "states_at_the_fermi_level_per_eV_per_atom_of_its_element": {"Sc 3d": 0.79, "Ru 4d": 0.32, "Se 4p": 0.093}}, "structure": {"cell": {"a": 3.678, "b": 14.144, "c": 8.525}, "sites": [["Sc", "2a", 0, 0, 0], ["Sc", "4d", 0, 0.1257, 0.4147], ["Sc", "4d", 0, 0.3173, 0.6313], ["Sc", "4d", 0, 0.3584, 0.2571], ["Ru", "4d", 0, 0.2367, 0.937], ["Se", "2a", 0, 0, 0.6622], ["Se", "2b", 0, 0.5, 0.7566]], "relaxed_in": "r²SCAN", "starting_structure": "a guess, made by putting other elements into another crystal's structure, and relaxing or resizing it with learned potentials"}, "ground_state": {"method": "r²SCAN", "program": "our DFT code", "energy_above_hull_meV_per_atom": 14, "magnetic_order": "ferromagnetic", "kind_of_order_is_decided_in_this_method": false}, "notes_on_the_results": {"notes": ["Within 1.5 eV of the Fermi level the density of states, per eV and atom and averaged over about 0.1 eV, is highest (1.24) at +1.15 eV. Within 1.5 eV of the Fermi level it is lowest (0.25) at the lower end of that range.", "The remaining notes are on the crystal's structure and ground state.", "The magnetic order is undecided, since no order with opposed spins was tried. DFT often gives a metal weak moments that the real one lacks, so this one's may not be real."]}, "run_times": {"this_property": ["Our DFT code, r²SCAN single point with density of states (11 atoms, 11×11×11 k-mesh, 19×19×19 k-mesh for the density of states, spin-polarised): 7.2 min on 16 vCPUs (AMD EPYC)."]}}